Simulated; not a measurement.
{"film": "amorphous In–Sn oxide (In:Sn = 5:1)", "defect": "an oxygen vacancy", "series": "Oxygen vacancies in amorphous In–Sn oxide (In:Sn = 5:1), from site to site", "method": "Plane-wave PAW DFT in our DFT code, at the one k-point (¼, ¼, ¼) and at the film's own fixed lattice. r²SCAN found the structures, with the middle of a smooth cutoff at 330 eV in the searches and then at 540 eV. HSE06, DD-PBE0 and HISS are single points at those structures, at 510 eV. DD-PBE0 has 1/ε∞ = 0.242 of exact exchange, by the film's calculated ε∞, and HISS is a double range-separated hybrid. An even number of electrons was relaxed without spin, and then tested for a lower magnetic state in r²SCAN, but in the hybrids only at saddles with a narrow gap. \"HSE06, relaxed\" is no single point, but has each structure converged again in HSE06. At each charge DFT relaxed starting structures about the site, and for a full shell that stayed there a learned potential proposed more. The lowest form at the site was taken, which needn't be the lowest in the cell. Where hops were searched, it then settled, step by step, into any lower minimum that it reaches with its electrons kept, either over less than 0.2 eV or, if that minimum is no hop away, by a way no higher than its lowest hop. Values are for the settled form unless they say otherwise. A vacancy lies at that O site of the perfect film which is left over when all O are matched to those by the least movement, so it can move while trapped electrons stay on some of the same metals. An ionised one often settles at another site, and its main level then includes that move. Annealing, which wasn't done, would let an ionised one find lower sites and the glass close up further about it, and so raise its levels. Where no other start held two electrons, some moved metals or an O by 1 to 3 Å to make room for them, and how fast such a form arises is unknown. A hop moves an O or H by over 1.5 Å to another site, or changes what an H is bonded to. It keeps any trapped electrons at every minimum and saddle on its way, and in r²SCAN has a barrier back of at least 0.15 eV. Its barrier is r²SCAN's highest saddle over the start, with no zero-point energy or correction for images. Where it has several, those within 0.1 eV of that one were tested too, and some lower ones, as where its prefactor is large. Its rate adds the waiting time over any of them that lengthens the wait by a quarter or more in some method. An untested one may still be the slowest. A rate is along that one way, and counts no time in any minimum but the start. A hop's end may fall further. A single hop may be undone, so these aren't the activation energies of diffusion. Climbing-image nudged elastic bands (NEBs) ran towards the likeliest neighbouring minima. A saddle was sought at each hump, and any that converged was relaxed down both sides, until saddles, or NEBs with no hump, joined the two ends, or a few rounds had run. The lowest hops found are given, with each sort of end in turn. Rates are from harmonic transition-state theory with quantum modes and no thermal expansion, times Skodje and Truhlar's tunnelling factor for a parabolic barrier. A prefactor is one saddle's rate divided by exp(−barrier/kT), so it includes the zero-point energy, which the barrier leaves out. Every method's rate has r²SCAN's prefactor, in which any other mode within 15 cm⁻¹ of zero counts as 15. The modes are the whole cell's, at the lower cutoff. Structures and charges are r²SCAN's. A metal counts as bonded to O and to H within 2.65 and 2.45 Å for In and 2.6 and 2.35 Å for Sn. A bond to O is broken or made if it passes that by 0.15 Å on both sides. Coordinates are in Å from the O, the vacant site, the H or the middle of two H.", "film's_making": "The film is modelled by 6 cubic and periodic cells of 155 atoms, with no surface and no hydrogen of their own. They're fully oxidised (In at +3, Sn at +4), so no cation dopes them, and they have no carriers. A learned potential cooled each from a melt, at 30 K/ps from 1,900 to 700 K, at no pressure. Its cations began mixed at random, and cells so small can't show whether they would separate. 3 more of this film's cells were dropped for beginning to crystallise. r²SCAN relaxed the cells to zero pressure, though a cube keeps a shear stress, mostly of 1 to 2 GPa, and aged them: it put a vacancy (neutral, and +2) or a proton at each O, or a hydride beside each metal atom, relaxed, undid that and relaxed again, and kept forms that were over 0.04 eV lower with no O–O or metal–metal bond. A wider search can still find lower ones. A sputtered or ALD film isn't made so, and its structure may differ.", "known_errors": "A random sample of defects was repeated, across some tens of amorphous oxides of In or Sn with various other cations. At the same structures, 55 r²SCAN barriers differed in VASP by 0.04 eV (root mean square; 5% of their mean). Against the RPA at the same structures, 227 barriers differed by 14% of their mean in r²SCAN, 8% in HSE06, 7% in DD-PBE0 and 18% in HISS (root mean squares). On average r²SCAN's were 7% lower, and HISS's 7% higher. The following tests are of the same methods in amorphous In–Ga–Zn oxides, and not in this film. At 34 sites r²SCAN's search was repeated with twice the effort and another seed. Of their 50 lowest barriers, 37 stayed within 0.05 eV. The rest moved by a median of 24%, and three several-fold, mostly as the defect began in another form. At the full cutoff and with opposite finite differences, 12 hops' r²SCAN prefactors moved by 0.08 of a decade (root mean square; 20%), but the harmonic approximation itself wasn't tested. Converged again in cells eight times as large, in r²SCAN at the lower cutoff, 61 barriers moved by 0.10 eV (root mean square; 12% of their mean), and most where the defect rearranges the film widely. Nine more had saddles whose filled level lay over r²SCAN's conduction edge or within 0.3 eV of it, and at least four of those ionised. Even with their electrons kept at the defect, the nine fell by 25% on average (17% in HSE06 at those structures), and two by over 75%. ", "lab_check": "Nothing that this method gives for defects in this film has been checked against measurements. Against six measured amorphous oxides with Sn or Mg, HSE06's gaps were on average 31% too narrow, and HISS's and DD-PBE0's 12 and 15% off (root mean squares). What follows is of the same method in oxides of In, Ga and Zn alone. We found no measured barrier or rate that is known to be this defect's, so these values are unchecked. Models of films' anneals and transistors' drift that were built on like calculations have missed their tests against measurements.", "cell": {"atoms": "In50 Sn10 O95", "side_Å": 12.66, "film's_density_g/cm³": 6.92}, "site": "cell 5, site 86 (In2Sn), an O that was chosen at random, apart from its cell's others", "charges": [{"charge": "+2", "start": {"vacant_O_site_in_the_perfect_film,_which_isn't_the_chosen_one": {"its_metals_(and_how_many_O_each_has)": "Sn at 1.98 Å (5 O), In at 2.10 Å (6 O), In at 2.21 Å (6 O)", "Bader_charge_e": -1.28, "electron's_potential_energy_over_the_mean_at_O_eV": 0.12}}, "search": "19 relaxations at neighbouring places, 46 NEBs and 53 saddles", "hops": [{"hop": "the vacancy moves", "saddles_on_the_way": 2, "film's_change": {"furthest_move": "O by 2.33 Å", "move_over_0.5_Å": "5 O, 1 Sn and 1 In", "bonds_broken": "9 In–O and 1 Sn–O", "bonds_made": "5 In–O"}, "saddle": {"its_unstable_mode_moves_most": "O", "moving_O's_metals": "Sn at 1.96 Å (4 O), In at 2.22 Å (6 O), In at 2.39 Å (6 O)", "atoms_within_3.5_Å_of_the_moving_O_xyz": "O 0.00 0.00 0.00; Sn -0.27 1.83 0.65; In 0.34 -1.83 -1.21; In -0.83 -1.04 1.99; O -0.03 -2.59 0.77; O -1.43 1.07 2.06; In -1.97 0.15 -2.21; O -2.05 -1.78 -1.30; O 2.99 0.55 -0.04; O -0.23 -0.97 -3.04; In 2.66 -0.28 1.87; O 1.41 2.81 0.92; O -1.30 3.09 -0.49", "imaginary_wavenumber_cm⁻¹": 99}, "end": {"metals_about_the_emptied_site": "In2Sn"}, "end_over_the_start_eV": {"r²SCAN": 0.13, "HSE06": 0.07, "DD-PBE0": 0.07, "HISS": 0.02, "HSE06, relaxed": 0.11}, "barrier_eV": {"r²SCAN": 0.82, "HSE06": 0.85, "DD-PBE0": 0.85, "HISS": 0.9, "HSE06, relaxed": 0.88}, "barrier's_range_across_methods": {"eV": 0.08, "percent_of_their_mean": 10}, "zero-point_change_eV": -0.03, "rates": {"100 °C": {"prefactor_THz": 40.0, "log10_of_the_rate_per_second": {"r²SCAN": 2.5, "HSE06": 2.1, "DD-PBE0": 2.1, "HISS": 1.4, "HSE06, relaxed": 1.7}, "range_in_decades": 1.1}, "250 °C": {"prefactor_THz": 38.0, "log10_of_the_rate_per_second": {"r²SCAN": 5.7, "HSE06": 5.4, "DD-PBE0": 5.4, "HISS": 4.9, "HSE06, relaxed": 5.1}, "range_in_decades": 0.8}, "400 °C": {"prefactor_THz": 37.0, "log10_of_the_rate_per_second": {"r²SCAN": 7.4, "HSE06": 7.2, "DD-PBE0": 7.2, "HISS": 6.8, "HSE06, relaxed": 7.0}, "range_in_decades": 0.6}}}, {"hop": "the vacancy moves", "saddles_on_the_way": 1, "film's_change": {"furthest_move": "O by 2.65 Å", "move_over_0.5_Å": "3 O, 1 Sn and 1 In", "bonds_broken": "4 In–O and 1 Sn–O", "bonds_made": "1 In–O and 1 Sn–O"}, "saddle": {"its_unstable_mode_moves_most": "O", "moving_O's_metals": "In at 2.02 Å (6 O), In at 2.02 Å (5 O)", "atoms_within_3.5_Å_of_the_moving_O_xyz": "O 0.00 0.00 0.00; In 0.47 -1.96 0.11; In -1.93 0.31 -0.52; O 1.17 1.27 -2.09; O -1.78 -2.04 -0.55; O 2.58 -1.56 -0.36; In 2.17 -0.47 -2.12; O 0.43 0.39 3.13; O -1.81 1.93 -1.90; O -0.01 -2.43 2.21; O 3.02 0.75 1.58", "imaginary_wavenumber_cm⁻¹": 79}, "end": {"metals_about_the_emptied_site": "In4"}, "end_over_the_start_eV": {"r²SCAN": -0.48, "HSE06": -0.37, "DD-PBE0": -0.38, "HISS": -0.22, "HSE06, relaxed": -0.39}, "barrier_eV": {"r²SCAN": 1.2, "HSE06": 1.07, "DD-PBE0": 1.08, "HISS": 1.05, "HSE06, relaxed": 1.09}, "barrier's_range_across_methods": {"eV": 0.16, "percent_of_their_mean": 14}, "zero-point_change_eV": 0.02, "rates": {"100 °C": {"prefactor_THz": 1.5, "log10_of_the_rate_per_second": {"r²SCAN": -4.1, "HSE06": -2.3, "DD-PBE0": -2.4, "HISS": -2.0, "HSE06, relaxed": -2.6}, "range_in_decades": 2.1}, "250 °C": {"prefactor_THz": 1.7, "log10_of_the_rate_per_second": {"r²SCAN": 0.6, "HSE06": 1.9, "DD-PBE0": 1.8, "HISS": 2.2, "HSE06, relaxed": 1.7}, "range_in_decades": 1.5}, "400 °C": {"prefactor_THz": 1.9, "log10_of_the_rate_per_second": {"r²SCAN": 3.3, "HSE06": 4.2, "DD-PBE0": 4.2, "HISS": 4.4, "HSE06, relaxed": 4.1}, "range_in_decades": 1.2}}}, {"hop": "the vacancy moves", "saddles_on_the_way": 2, "at_the_highest": "a rearrangement on the way", "film's_change": {"furthest_move": "O by 2.65 Å", "move_over_0.5_Å": "3 O, 1 Sn and 1 In", "bonds_broken": "7 In–O and 2 Sn–O", "bonds_made": "4 In–O and 2 Sn–O"}, "saddle": {"its_unstable_mode_moves_most": "O", "moving_O's_metals": "Sn at 2.04 Å (6 O), In at 2.05 Å (5 O), Sn at 2.57 Å (6 O)", "atoms_within_3.5_Å_of_the_moving_O_xyz": "O 0.00 0.00 0.00; Sn -0.10 1.28 1.59; In 0.97 -1.16 -1.39; Sn -1.58 1.14 -1.67; O -1.27 2.25 0.25; O -1.34 -0.79 -2.25; O -0.97 -2.56 0.73; O 1.92 1.78 1.18; O 0.05 2.23 -2.01; O -1.71 0.40 2.51; In -2.23 -2.09 -0.84; In 3.25 0.30 0.54; O 0.94 0.54 3.19; O 3.17 -0.97 -1.06", "imaginary_wavenumber_cm⁻¹": 110}, "end": {"metals_about_the_emptied_site": "In3Sn"}, "end_over_the_start_eV": {"r²SCAN": 0.5, "HSE06": 0.53, "DD-PBE0": 0.53, "HISS": 0.59, "HSE06, relaxed": 0.56}, "barrier_eV": {"r²SCAN": 1.33, "HSE06": 1.38, "DD-PBE0": 1.38, "HISS": 1.49}, "barrier's_range_across_methods": {"eV": 0.16, "percent_of_their_mean": 12}, "zero-point_change_eV": -0.02, "other_saddles_that_slow_it": [{"over_r²SCAN's_highest_eV": {"r²SCAN": -0.01, "HSE06": 0.1, "DD-PBE0": 0.09, "HISS": 0.23}, "imaginary_wavenumber_cm⁻¹": 58, "zero-point_change_eV": -0.06, "prefactor_THz": {"100 °C": 96.0, "250 °C": 79.0, "400 °C": 72.0}}], "rates": {"100 °C": {"prefactor_THz": 24.0, "log10_of_the_rate_per_second": {"r²SCAN": -4.6, "HSE06": -6.1, "DD-PBE0": -5.9, "HISS": -9.3}, "range_in_decades": 4.7}, "250 °C": {"prefactor_THz": 24.0, "log10_of_the_rate_per_second": {"r²SCAN": 0.5, "HSE06": -0.5, "DD-PBE0": -0.4, "HISS": -2.7}, "range_in_decades": 3.2}, "400 °C": {"prefactor_THz": 23.0, "log10_of_the_rate_per_second": {"r²SCAN": 3.3, "HSE06": 2.6, "DD-PBE0": 2.7, "HISS": 0.9}, "range_in_decades": 2.4}}, "notes": ["At the saddle, a run in relaxed HSE06 failed.", "Its rates count the other saddle given too, while the barrier and the prefactor beside them are those of r²SCAN's highest alone. A height over it is from single points at both saddles, as the search left them, with spin tested only at a narrow gap."]}], "notes": ["The search also has a saddle that r²SCAN converged from a structure to which HSE06 had carried a higher one."]}, {"charge": "0", "start": {"vacant_O_site_in_the_perfect_film": {"its_metals_(and_how_many_O_each_has)": "Sn at 2.03 Å (5 O), In at 2.06 Å (5 O), In at 2.11 Å (5 O)", "Bader_charge_e": -1.27, "electron's_potential_energy_over_the_mean_at_O_eV": -0.12}, "trapped_electrons": {"of_the_highest_filled_level": "In with 4 O has 18% (and gains 0.58 e), Sn with 4 O has 10% (and gains 0.44 e)", "closest_of_those_metals": "In–Sn at 3.08 Å, against 3.50 in the perfect film"}}, "search": "12 relaxations at neighbouring places, 14 NEBs and 19 saddles", "ionising": "It can give electrons to the conduction band. In r²SCAN the lowest such way found has its top 0.30 eV over the start. That is only an upper bound, and has no rate, since the band lies well over its true edge at this k-point.", "hops": "None with a converged saddle and its electrons trapped all the way was found within about 3.5 eV, which doesn't show that there is none.", "notes": ["The search went on past any minimum in which its electrons stayed on the same two metals, or in the same lone pair of a Sn, Sb or Ge, and counted that as its own site."]}], "note_on_the_runs": "A run of rough relaxations has up to four, with the time of all and the steps of the longest.", "run_times": ["rough r²SCAN relaxations of a search, in our DFT code, 9 runs (154 atoms): 293 to 713 s each on 4 vCPUs (AMD EPYC, Intel Xeon).", "rough r²SCAN bands, with their saddles and descents, in our DFT code, 60 runs (154 atoms): 279 to 3,838 s each on 4 vCPUs (AMD EPYC, Intel Xeon).", "r²SCAN saddle search and single point, in our DFT code, 5 runs (154 atoms): 195 to 911 s each on 8 vCPUs (AMD EPYC, Intel Xeon).", "HSE06 saddle search and single point, in our DFT code, 2 runs (154 atoms): 824 to 2,201 s each on 16 vCPUs (AMD EPYC, Intel Xeon).", "a rough r²SCAN saddle and its descents, in our DFT code (154 atoms): 631 s on 4 vCPUs (AMD EPYC).", "single points in HSE06, DD-PBE0, HISS, with the search for lower states, in our DFT code, 3 runs (154 atoms): 787 to 1,231 s each on 16 vCPUs (AMD EPYC, Intel Xeon).", "r²SCAN relaxation and single point, in our DFT code, 3 runs (154 atoms): 132 to 179 s each on 8 vCPUs (AMD EPYC).", "HSE06 relaxation and single point, in our DFT code, 3 runs (154 atoms): 385 to 1,387 s each on 16 vCPUs (AMD EPYC, Intel Xeon).", "the whole cell's rough r²SCAN force constants, by finite differences, in our DFT code, 3 runs (154 atoms): 2,513 to 3,822 s each on 16 vCPUs (AMD EPYC, Intel Xeon).", "single points in HSE06, DD-PBE0, HISS, with the search for lower states, in our DFT code, 3 runs (154 atoms): 36 to 55 s each on one H100.", "HSE06 saddle search and single point, in our DFT code (154 atoms): 28 s on one H100.", "the whole cell's rough r²SCAN force constants, by finite differences, in our DFT code, 2 runs (154 atoms): 168 to 180 s each on one H100.", "single points in r²SCAN, HSE06, DD-PBE0, HISS, with the search for lower states, in our DFT code, 2 runs (154 atoms): 38 to 40 s each on one H100."]}